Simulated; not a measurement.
{"material": "C2/c Cu₆Sn₅(100) on R-3c ScBO₃(10-14)", "family": "metals on semiconductors and insulators", "design": {"substrate": "ScBO3", "film": "Cu6Sn5", "fit": 1}, "method": "One abrupt interface between two stoichiometric slabs in vacuum, at 0 K, with the film strained to the substrate. Indices are on the axes of each space group's standard setting. Each crystal was relaxed beforehand in r²SCAN+rVV10 in VASP. The learned potential PET-MAD ranked its faces and endings, and with D3 chose the arrangement, and but for magnetic metals and some other magnets set the film's thinning and inner displacements and each slab's far face, which DFT holds as they are. r²SCAN+rVV10 in our DFT code (PAW, 480 eV, dipole correction) relaxed up to 6 Å on each side of the interface, and the same atoms of each slab alone, for up to three pairs of endings. The values are those of the pair with the highest work of separation less the cost of its two cuts, which is the potential's less what the bare slabs gain in DFT. Band edges are those of the unstrained bulk crystals in HSE06, plus any spin–orbit shift from r²SCAN in VASP, lined up by the atoms' potentials in each slab's middle, and followed to the interface along any field there.", "check_against_measurements": {"summary": "The barriers were compared with published measurements on 249 pairs, whatever face was measured and with a pair's two barriers related by its measured gap, and were 0.45 eV off for electrons and 0.53 for holes (root mean square), with the largest misses on wide gaps. Their differences between two substrates under one metal beat predicting none, though for electrons only narrowly without the gaps of over 5 eV, but those between two metals on one substrate didn't: they were 0.44 eV off against 0.38, though 70% of those measured at 0.2 eV or more had the right sign. The works were compared with those of 62 pairs, mostly from liquid drops on ceramics or glass and then raised by 28% (the median by which the solid metals' calculated surface energies exceed their liquids' measured surface tensions), and were 0.76 J/m² too high on average, most of all on nitrides, SiC and diamond, and their differences were worse than predicting none (1.04 against 0.54 J/m²). The dipole is unchecked. Where two metals' barriers were calculated to differ by 0.65 eV or more, the measured difference was typically a third of that, so a ranking of metals is the calculation's, and may not hold in real contacts. The 25 electron barriers that were calculated at 0.6 eV or less, with 1.5 eV or more for holes, were 0.5 eV too low on average. About a fifth of the library was added after this comparison: most of its magnets, ordered alloys and semimetals, every crystal of over 24 atoms, and those with Pr, Nd or a noble gas. Eleven electron barriers with those metals, seven of them Cr's, were then 0.77 eV off, or 0.43 without Cr on BN, which was 2.2 eV too low. Three more were stopped unfinished.", "properties": {"electron barrier": {"bar": "missed, with an error in a change of substrate of 0.63 eV, against a bar of 0.40 and 1.31 for predicting no change", "least_change_taken_as_resolved": "0.65 eV"}, "hole barrier": {"bar": "missed, with an error in a change of substrate of 0.80 eV, against a bar of 0.40 and 1.71 for predicting no change", "least_change_taken_as_resolved": "0.8 eV"}}, "failed": {"a barrier's change between two metals on one substrate": "an error of 0.44 eV, against a bar of 0.40 and 0.38 for predicting no change", "work of separation": "an error in a change of 1.04 J/m², against a bar of 0.45 and 0.54 for predicting no change"}}, "known_limit": "Against measurements of liquid metals on crystals with a gap, this method's works of separation did worse than predicting no change. They are those of ideal, clean faces, and can be many times the measured ones, above all on diamond, SiC and nitrides. Our DFT code often warns that a k-mesh, which is shifted off Γ, lacks the crystal's symmetry. For 107 bulk crystals with that warning, the HSE06 gaps were within 0.1 eV of VASP's. Its effect on the slabs is untested.", "warnings": ["Nothing tests whether the two crystals would react, or whether this interface could be grown. Other faces, endings or oxygen contents can give very different values."], "substrate": {"formula": "ScBO3", "space_group": "R-3c", "lattice_lengths_A": [4.764, 4.764, 15.254], "face": "(10-14)", "cells_in_the_ending": 1, "outer_planes_before_relaxing": "O₂, Sc₂B₂O₂ at 0.8 Å, O₂ at 1.6 Å, O₂ at 2.8 Å", "hse06_gap_eV": 6.32, "r2scan_rvv10_gap_without_spin_orbit_coupling_eV": 4.82, "spin_orbit_coupling_included": false, "bare_ionisation_energy_eV": 8.4, "bare_electron_affinity_eV": 2.09}, "film": {"formula": "Cu6Sn5", "space_group": "C2/c", "lattice_lengths_A": [10.944, 7.237, 9.824], "face": "(100)", "cells_in_the_ending": 1, "outer_planes_before_relaxing": "Cu₂Sn₂, Cu₂Sn₂ at 1.1 Å, Cu₂Sn₂ at 2.2 Å", "note": "The lattice lengths are the unstrained crystal's, and the bare levels the strained film's.", "bare_work_function_eV": 4.56}, "fit": "1 cell of Cu₆Sn₅(100) on 2 of ScBO₃(10-14), with [010] along [20-2-1], in 71.4 Å² and 206 atoms; the film is strained by +3.5% and −3.0% in the plane and +0.1% along its normal", "values": {"electron_barrier_eV": 2.02, "hole_barrier_eV": 4.3, "work_of_separation_J_per_m2": 0.65, "shortest_distance_across_A": 1.99, "interface_dipole_eV": 0.46}, "standard_errors": {}, "definitions": {"electron_barrier_eV": "The substrate's conduction edge less the Fermi level.", "hole_barrier_eV": "The Fermi level less the substrate's valence edge.", "work_of_separation_J_per_m2": "The energy to part the interface into two relaxed slabs, with the film still strained.", "shortest_distance_across_A": "The shortest distance between an atom of the substrate and one of the film.", "interface_dipole_eV": "How far joining raises the film's levels against the substrate's, from where a common vacuum level puts them."}, "search": ["the learned potential PET-MAD, with D3's dispersion, relaxed 30 placings of 3 pairs of endings, and has a work of separation of 0.76 J/m² for this one", "ScBO₃ ends, before relaxing and in one cell of its face, in O₂, Sc₂B₂O₂ at 0.8 Å, O₂ at 1.6 Å, O₂ at 2.8 Å", "Cu₆Sn₅ ends, before relaxing and in one cell of its face, in Cu₂Sn₂, Cu₂Sn₂ at 1.1 Å, Cu₂Sn₂ at 2.2 Å"], "other_endings": ["in the same DFT with Cu₆Sn₅ ending in Cu₂Sn₂, Cu₂Sn₂ at 1.2 Å, Cu₄Sn₂ at 2.3 Å, which ranks 0.05 J/m² behind: electron barrier 2.06 eV, hole barrier 4.26 eV, dipole +0.50 eV and work of separation 0.60 J/m² (its joined cell's furthest atom, of Sn, moved 0.88 Å)", "in the same DFT with Cu₆Sn₅ ending in Cu₂Sn₂, Cu₄Sn₂ at 1.2 Å, Cu₂Sn₂ at 2.3 Å, which ranks 0.10 J/m² behind: electron barrier 1.98 eV, hole barrier 4.34 eV, dipole +0.48 eV and work of separation 0.55 J/m² (its joined cell's furthest atom, of Sn, moved 0.42 Å)"], "bonding": "shortest distance across 1.99 Å (Cu–O, the film's atom first); contacts within 1.17 times their covalent radii and 0.7 Å of both atoms' shortest: Cu–O 2.8 per nm² at 1.99–2.00 Å, Sn–Sc 2.8 per nm² at 3.13–3.49 Å", "structure": {"cell_A": [[0.0, 7.491, 0.0], [-9.529, 0.0, 0.0], [0.0, 0.0, 50.4]], "symbols": "O O Sc Sc B B O O O O O O Sc Sc B B O O O O O O Sc Sc B B O O O O O O Sc Sc B B O O O O O O Sc Sc B B O O O O O O Sc Sc B B O O O O O O Sc Sc B B O O O O O O Sc Sc B B O O O O O O Sc Sc B B O O O O O O Sc Sc B B O O O O O O Sc Sc B B O O O O O O Sc Sc B B O O O O O O Sc Sc B B O O O O O O Sc Sc B B O O O O Sn Sn Cu Cu Cu Cu Cu Cu Sn Sn Cu Cu Sn Sn Cu Cu Sn Sn Sn Sn Cu Cu Sn Sn Cu Cu Cu Cu Cu Cu Sn Sn Cu Cu Sn Sn Cu Cu Sn Sn Sn Sn Cu Cu Sn Sn Cu Cu Cu Cu Cu Cu Sn Sn Cu Cu Sn Sn Cu Cu Sn Sn Sn Sn Cu Cu", "substrate_atoms": 140, "positions_from_the_learned_potential_A": [[-3.19, 5.29, 7.48], [-1.58, 1.55, 7.48], [-4.85, 0.56, 8.33], [-4.68, 4.3, 8.32], [-2.34, 2.4, 8.18], [-2.42, 6.15, 8.18], [-3.74, 2.39, 8.12], [-1.03, 6.14, 8.12], [-1.72, 3.33, 9.04], [-3.04, 7.08, 9.04], [-0.68, 0.82, 10.26], [-4.08, 4.57, 10.26], [-2.36, 3.57, 11.02], [-2.41, 7.32, 11.02], [-4.78, 5.46, 11.05], [-4.75, 1.71, 11.05], [-1.38, 5.46, 11.03], [-3.38, 1.71, 11.03], [-4.08, 6.33, 11.85], [-0.68, 2.58, 11.85], [-3.07, 3.86, 13.02], [-1.69, 0.11, 13.02], [-4.76, 6.61, 13.83], [-4.76, 2.86, 13.83], [-2.38, 0.99, 13.83], [-2.38, 4.74, 13.83], [-3.76, 0.99, 13.83], [-1.0, 4.74, 13.83], [-1.69, 1.87, 14.64], [-3.07, 5.61, 14.64], [-0.69, 6.89, 15.82], [-4.07, 3.14, 15.82], [-2.38, 2.15, 16.63], [-2.38, 5.89, 16.63], [-4.76, 4.02, 16.63], [-4.76, 0.27, 16.63], [-1.38, 4.02, 16.63], [-3.38, 0.27, 16.63], [-4.07, 4.9, 17.44], [-0.69, 1.15, 17.44], [-3.07, 2.43, 18.62], [-1.69, 6.17, 18.62], [-4.76, 5.18, 19.43], [-4.76, 1.43, 19.43], [-2.38, 7.05, 19.43], [-2.38, 3.3, 19.43], [-3.76, 7.05, 19.43], [-1.0, 3.3, 19.43], [-1.69, 0.44, 20.24], [-3.07, 4.18, 20.24], [-0.68, 5.47, 21.44], [-4.07, 1.7, 21.43], [-2.39, 0.71, 22.22], [-2.35, 4.47, 22.19], [-4.77, 2.58, 22.2], [-4.75, 6.33, 22.22], [-1.38, 2.58, 22.25], [-3.38, 6.32, 22.26], [-4.08, 3.48, 22.99], [-0.67, 7.22, 23.04], [-3.06, 1.0, 24.23], [-1.74, 4.7, 24.23], [-4.73, 3.76, 24.86], [-4.82, 7.46, 24.94], [-2.37, 5.64, 25.05], [-2.41, 1.88, 25.08], [-3.76, 5.62, 25.13], [-1.03, 1.9, 25.17], [-1.64, 6.54, 25.74], [-3.19, 2.75, 25.8], [-7.95, 5.29, 7.48], [-6.34, 1.55, 7.48], [-0.08, 0.56, 8.33], [-9.45, 4.3, 8.32], [-7.11, 2.4, 8.18], [-7.19, 6.15, 8.18], [-8.5, 2.39, 8.12], [-5.8, 6.14, 8.12], [-6.49, 3.33, 9.04], [-7.81, 7.08, 9.04], [-5.45, 0.82, 10.26], [-8.85, 4.57, 10.26], [-7.12, 3.57, 11.02], [-7.18, 7.32, 11.02], [-0.01, 5.46, 11.05], [-9.52, 1.71, 11.05], [-6.15, 5.46, 11.03], [-8.15, 1.71, 11.03], [-8.85, 6.33, 11.85], [-5.45, 2.58, 11.85], [-7.84, 3.86, 13.02], [-6.46, 0.11, 13.02], [-9.53, 6.61, 13.83], [-9.53, 2.86, 13.83], [-7.15, 0.99, 13.83], [-7.15, 4.74, 13.83], [-8.53, 0.99, 13.83], [-5.77, 4.74, 13.83], [-6.46, 1.87, 14.64], [-7.84, 5.61, 14.64], [-5.45, 6.89, 15.82], [-8.84, 3.14, 15.82], [-7.15, 2.15, 16.63], [-7.15, 5.89, 16.63], [-9.53, 4.02, 16.63], [-9.53, 0.27, 16.63], [-6.14, 4.02, 16.63], [-8.15, 0.27, 16.63], [-8.84, 4.9, 17.44], [-5.45, 1.15, 17.44], [-7.84, 2.43, 18.62], [-6.46, 6.17, 18.62], [-9.53, 5.18, 19.43], [-9.53, 1.43, 19.43], [-7.15, 7.05, 19.43], [-7.15, 3.3, 19.43], [-8.53, 7.05, 19.43], [-5.77, 3.3, 19.43], [-6.46, 0.44, 20.24], [-7.84, 4.18, 20.24], [-5.45, 5.45, 21.43], [-8.84, 1.71, 21.43], [-7.17, 0.71, 22.2], [-7.13, 4.47, 22.2], [-0.01, 2.58, 22.22], [-9.51, 6.33, 22.24], [-6.14, 2.58, 22.24], [-8.14, 6.32, 22.25], [-8.85, 3.48, 23.01], [-5.44, 7.22, 23.01], [-7.83, 0.99, 24.21], [-6.49, 4.71, 24.23], [-9.5, 3.77, 24.93], [-0.06, 7.48, 24.99], [-7.13, 5.65, 25.06], [-7.17, 1.88, 25.02], [-8.52, 5.64, 25.12], [-5.78, 1.9, 25.08], [-6.38, 6.53, 25.74], [-7.9, 2.77, 25.77], [-0.07, 1.76, 42.92], [-4.83, 4.0, 42.92], [-2.58, 2.76, 42.57], [-7.35, 3.0, 42.58], [-4.38, 6.54, 41.65], [-9.14, 6.71, 41.65], [-6.66, 5.4, 41.69], [-1.89, 0.36, 41.68], [-6.74, 0.54, 41.82], [-1.97, 5.22, 41.82], [-6.06, 3.06, 40.53], [-1.29, 2.69, 40.53], [-8.7, 4.2, 40.64], [-3.93, 1.56, 40.64], [-2.9, 6.6, 39.61], [-7.66, 6.65, 39.61], [-5.27, 5.35, 39.38], [-0.51, 0.4, 39.37], [-2.43, 4.12, 38.65], [-7.19, 1.63, 38.65], [-4.77, 2.87, 38.4], [-0.01, 2.88, 38.4], [-8.64, 5.37, 37.51], [-3.89, 0.38, 37.52], [-1.66, 6.44, 37.41], [-6.42, 6.81, 37.41], [-3.43, 2.88, 36.32], [-8.2, 2.88, 36.32], [-5.81, 1.68, 36.32], [-1.05, 4.07, 36.32], [-5.82, 4.37, 36.32], [-1.05, 1.38, 36.32], [-5.21, 6.8, 35.23], [-0.45, 6.44, 35.23], [-7.75, 0.39, 35.13], [-2.98, 5.37, 35.12], [-2.08, 2.84, 34.22], [-6.84, 2.91, 34.22], [-4.45, 1.66, 33.99], [-9.22, 4.09, 33.99], [-1.62, 0.34, 33.23], [-6.38, 5.42, 33.23], [-3.99, 6.66, 33.0], [-8.75, 6.59, 33.0], [-7.81, 1.6, 32.09], [-3.04, 4.15, 32.1], [-0.87, 2.65, 32.0], [-5.63, 3.1, 32.01], [-2.64, 6.64, 30.93], [-7.43, 6.6, 30.89], [-4.99, 5.42, 30.95], [-0.22, 0.31, 30.94], [-4.99, 0.65, 30.95], [-0.22, 5.08, 30.91], [-4.28, 3.11, 29.93], [-9.06, 2.63, 29.91], [-6.83, 4.14, 29.56], [-2.04, 1.6, 29.55], [-1.24, 6.6, 28.92], [-5.99, 6.62, 28.9], [-3.63, 5.56, 28.53], [-8.42, 0.16, 28.5], [-0.72, 4.18, 28.01], [-5.46, 1.54, 28.07], [-3.22, 3.06, 27.73], [-7.96, 2.66, 27.73]], "relaxed_positions_A": [[-3.19, 5.29, 7.48], [-1.58, 1.55, 7.48], [-4.85, 0.56, 8.33], [-4.68, 4.3, 8.32], [-2.34, 2.4, 8.18], [-2.42, 6.15, 8.18], [-3.74, 2.39, 8.12], [-1.03, 6.14, 8.12], [-1.72, 3.33, 9.04], [-3.04, 7.08, 9.04], [-0.68, 0.82, 10.26], [-4.08, 4.57, 10.26], [-2.36, 3.57, 11.02], [-2.41, 7.32, 11.02], [-4.78, 5.46, 11.05], [-4.75, 1.71, 11.05], [-1.38, 5.46, 11.03], [-3.38, 1.71, 11.03], [-4.08, 6.33, 11.85], [-0.68, 2.58, 11.85], [-3.07, 3.86, 13.02], [-1.69, 0.11, 13.02], [-4.76, 6.61, 13.83], [-4.76, 2.86, 13.83], [-2.38, 0.99, 13.83], [-2.38, 4.74, 13.83], [-3.76, 0.99, 13.83], [-1.0, 4.74, 13.83], [-1.69, 1.87, 14.64], [-3.07, 5.61, 14.64], [-0.69, 6.89, 15.82], [-4.07, 3.14, 15.82], [-2.38, 2.15, 16.63], [-2.38, 5.89, 16.63], [-4.76, 4.02, 16.63], [-4.76, 0.27, 16.63], [-1.38, 4.02, 16.63], [-3.38, 0.27, 16.63], [-4.07, 4.9, 17.44], [-0.69, 1.15, 17.44], [-3.07, 2.43, 18.62], [-1.69, 6.17, 18.62], [-4.76, 5.18, 19.43], [-4.76, 1.43, 19.43], [-2.38, 7.05, 19.43], [-2.38, 3.3, 19.43], [-3.76, 7.05, 19.43], [-1.0, 3.3, 19.43], [-1.69, 0.44, 20.24], [-3.07, 4.18, 20.24], [-0.69, 5.47, 21.42], [-4.07, 1.71, 21.41], [-2.38, 0.72, 22.24], [-2.36, 4.47, 22.22], [-4.77, 2.59, 22.2], [-4.76, 6.34, 22.21], [-1.38, 2.58, 22.23], [-3.38, 6.33, 22.23], [-4.09, 3.48, 23.0], [-0.67, 7.22, 23.04], [-3.05, 0.99, 24.2], [-1.74, 4.71, 24.21], [-4.73, 3.78, 24.91], [-4.83, 7.5, 24.98], [-2.37, 5.66, 25.03], [-2.41, 1.88, 25.05], [-3.76, 5.65, 25.07], [-1.03, 1.9, 25.13], [-1.64, 6.55, 25.72], [-3.19, 2.74, 25.77], [-7.95, 5.29, 7.48], [-6.34, 1.55, 7.48], [-0.08, 0.56, 8.33], [-9.45, 4.3, 8.32], [-7.11, 2.4, 8.18], [-7.19, 6.15, 8.18], [-8.5, 2.39, 8.12], [-5.8, 6.14, 8.12], [-6.49, 3.33, 9.04], [-7.81, 7.08, 9.04], [-5.45, 0.82, 10.26], [-8.85, 4.57, 10.26], [-7.12, 3.57, 11.02], [-7.18, 7.32, 11.02], [-0.01, 5.46, 11.05], [-9.52, 1.71, 11.05], [-6.15, 5.46, 11.03], [-8.15, 1.71, 11.03], [-8.85, 6.33, 11.85], [-5.45, 2.58, 11.85], [-7.84, 3.86, 13.02], [-6.46, 0.11, 13.02], [-9.53, 6.61, 13.83], [-9.53, 2.86, 13.83], [-7.15, 0.99, 13.83], [-7.15, 4.74, 13.83], [-8.53, 0.99, 13.83], [-5.77, 4.74, 13.83], [-6.46, 1.87, 14.64], [-7.84, 5.61, 14.64], [-5.45, 6.89, 15.82], [-8.84, 3.14, 15.82], [-7.15, 2.15, 16.63], [-7.15, 5.89, 16.63], [-9.53, 4.02, 16.63], [-9.53, 0.27, 16.63], [-6.14, 4.02, 16.63], [-8.15, 0.27, 16.63], [-8.84, 4.9, 17.44], [-5.45, 1.15, 17.44], [-7.84, 2.43, 18.62], [-6.46, 6.17, 18.62], [-9.53, 5.18, 19.43], [-9.53, 1.43, 19.43], [-7.15, 7.05, 19.43], [-7.15, 3.3, 19.43], [-8.53, 7.05, 19.43], [-5.77, 3.3, 19.43], [-6.46, 0.44, 20.24], [-7.84, 4.18, 20.24], [-5.45, 5.46, 21.41], [-8.84, 1.72, 21.41], [-7.16, 0.72, 22.23], [-7.14, 4.47, 22.23], [-0.01, 2.59, 22.22], [-9.52, 6.34, 22.23], [-6.15, 2.59, 22.21], [-8.14, 6.33, 22.23], [-8.85, 3.49, 23.02], [-5.44, 7.23, 23.02], [-7.84, 1.0, 24.19], [-6.49, 4.71, 24.21], [-9.51, 3.78, 24.99], [-0.06, 7.5, 25.02], [-7.13, 5.65, 25.04], [-7.17, 1.9, 24.99], [-8.52, 5.65, 25.09], [-5.79, 1.93, 25.0], [-6.38, 6.54, 25.72], [-7.89, 2.79, 25.74], [-0.08, 1.71, 42.92], [-4.85, 3.96, 42.92], [-2.6, 2.71, 42.57], [-7.36, 2.95, 42.58], [-4.39, 6.49, 41.65], [-9.16, 6.66, 41.65], [-6.67, 5.35, 41.69], [-1.9, 0.31, 41.68], [-6.75, 0.49, 41.82], [-1.99, 5.17, 41.82], [-6.08, 3.01, 40.53], [-1.31, 2.65, 40.54], [-8.71, 4.15, 40.64], [-3.95, 1.51, 40.64], [-2.91, 6.55, 39.61], [-7.68, 6.6, 39.61], [-5.29, 5.3, 39.38], [-0.52, 0.35, 39.38], [-2.44, 4.08, 38.66], [-7.21, 1.58, 38.66], [-4.79, 2.82, 38.4], [-0.02, 2.83, 38.4], [-8.66, 5.32, 37.51], [-3.9, 0.34, 37.52], [-1.67, 6.39, 37.41], [-6.43, 6.76, 37.41], [-3.45, 2.83, 36.32], [-8.21, 2.83, 36.32], [-5.83, 1.63, 36.32], [-1.06, 4.02, 36.32], [-5.83, 4.32, 36.32], [-1.06, 1.33, 36.32], [-5.22, 6.76, 35.23], [-0.46, 6.39, 35.23], [-7.77, 0.34, 35.13], [-2.99, 5.32, 35.12], [-2.09, 2.79, 34.22], [-6.86, 2.86, 34.22], [-4.46, 1.62, 34.0], [-9.23, 4.04, 34.0], [-1.64, 0.29, 33.23], [-6.39, 5.37, 33.23], [-4.01, 6.61, 33.0], [-8.77, 6.54, 33.01], [-7.83, 1.57, 32.1], [-3.04, 4.09, 32.1], [-0.88, 2.6, 32.02], [-5.64, 3.05, 32.03], [-2.65, 6.58, 30.93], [-7.44, 6.58, 30.91], [-4.99, 5.36, 30.97], [-0.22, 0.28, 30.95], [-5.02, 0.59, 30.97], [-0.23, 5.04, 30.93], [-4.29, 3.01, 29.97], [-9.07, 2.61, 29.93], [-6.86, 4.09, 29.63], [-2.06, 1.56, 29.59], [-1.27, 6.54, 28.92], [-6.03, 6.57, 28.92], [-3.67, 5.47, 28.54], [-8.44, 0.14, 28.47], [-0.73, 4.13, 28.0], [-5.46, 1.51, 28.06], [-3.21, 3.03, 27.74], [-7.93, 2.63, 27.73]], "largest_force_eV_per_A": 0.039}, "run_times": ["structure search with the learned potential PET-MAD and D3 (206 atoms): 673 s on 16 vCPUs (AMD EPYC).", "r²SCAN+rVV10 potentials and edges of a bulk crystal in our DFT code (10 atoms): 5 s on 16 vCPUs (AMD EPYC).", "HSE06 band edges of a bulk crystal in our DFT code (10 atoms): 11 s on 16 vCPUs (Intel Xeon).", "r²SCAN+rVV10 relaxation of a slab in our DFT code, 7 runs (66 to 206 atoms): 58 to 3,688 s each on 16 vCPUs (AMD EPYC, Intel Xeon).", "r²SCAN+rVV10 single point of a slab in our DFT code, 3 runs (206 atoms): 251 to 542 s each on 60 vCPUs (AMD EPYC, Intel Xeon).", "r²SCAN+rVV10 single point of a slab in our DFT code, 4 runs (66 to 140 atoms): 111 to 217 s each on 16 vCPUs (AMD EPYC, Intel Xeon)."]}